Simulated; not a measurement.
{"series": "The slip by 1/2[1 -1 0] on (1 1 0) in rock-salt ZrN, by biaxial strain", "what_changes": "the biaxial strain", "about": "These values are gathered from the members' own records, and the series may have further members that aren't given here. A pair of members is compared in the methods that have both. The methods disagree on it if two put it in opposite orders, each by more than any stated margin, and it's otherwise too close to tell if one is within that margin. Signs are counted likewise. A percentage is null where the mean size is within the margin. Agreement between methods doesn't show that they're right.", "quantities": [{"quantity": "the highest energy on the straight path, in mJ/m²", "methods_and_checks": [{"for": ["−2% of biaxial strain", "+2% of biaxial strain"], "about": "r²SCAN relaxed a member in our DFT code, with plane waves and PAW, and any other functional is a single point on that structure, scaled to its own volume but for HSE06 and TASK. The strain lies in the fault's plane, and the crystal is free along the normal. The energy of slip hasn't been checked against measurements. The effect of strain or of carriers hasn't been checked against measurements."}, {"for": ["none"], "about": "r²SCAN relaxed a member in our DFT code, with plane waves and PAW, and any other functional is a single point on that structure, scaled to its own volume but for HSE06 and TASK. The energy of slip hasn't been checked against measurements."}], "members": [{"member": "−2% of biaxial strain", "r2SCAN": 1505.0, "PBEsol": 1624.0, "RPBE": 1310.0, "LDA": 1718.0, "r2SCAN in VASP": 1505.0}, {"member": "none", "r2SCAN": 1407.0, "PBEsol": 1522.0, "RPBE": 1218.0, "LDA": 1614.0}, {"member": "+2% of biaxial strain", "r2SCAN": 1298.0, "PBEsol": 1413.0, "RPBE": 1119.0, "LDA": 1502.0}], "agreement": {"margin": 5.0, "all methods": {"on_each_member's_sign": {"agree": 3, "disagree": 0}, "on_each_pair's_order": {"agree": 3, "disagree": 0}}, "PBEsol against r2SCAN": {"on_each_member's_sign": {"agree": 3, "disagree": 0}, "on_each_pair's_order": {"agree": 3, "disagree": 0}, "mean_difference": 116.0, "mean_absolute_difference_as_percent_of_the_mean_size": 8.3, "mean_absolute_difference_in_changes_between_members_as_percent_of_their_mean_size": 1.9}, "RPBE against r2SCAN": {"on_each_member's_sign": {"agree": 3, "disagree": 0}, "on_each_pair's_order": {"agree": 3, "disagree": 0}, "mean_difference": -188.0, "mean_absolute_difference_as_percent_of_the_mean_size": 13.4, "mean_absolute_difference_in_changes_between_members_as_percent_of_their_mean_size": 7.7}, "LDA against r2SCAN": {"on_each_member's_sign": {"agree": 3, "disagree": 0}, "on_each_pair's_order": {"agree": 3, "disagree": 0}, "mean_difference": 208.0, "mean_absolute_difference_as_percent_of_the_mean_size": 14.8, "mean_absolute_difference_in_changes_between_members_as_percent_of_their_mean_size": 4.3}}}]}